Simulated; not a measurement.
{"material": "Pm-3n Nb₃Ge(110) on F-43m CdTe(110)", "family": "metals on semiconductors and insulators", "design": {"substrate": "CdTe", "film": "Nb3Ge", "fit": 1}, "method": "One abrupt interface between two stoichiometric slabs in vacuum, at 0 K, with the film strained to the substrate. Indices are on the axes of each space group's standard setting. Each crystal was relaxed beforehand in r²SCAN+rVV10 in VASP. The learned potential PET-MAD ranked its faces and endings, and with D3 chose the arrangement, and but for magnetic metals and some other magnets set the film's thinning and inner displacements and each slab's far face, which DFT holds as they are. r²SCAN+rVV10 in our DFT code (PAW, 480 eV, dipole correction) relaxed up to 6 Å on each side of the interface, and the same atoms of each slab alone, for up to three pairs of endings. The values are those of the pair with the highest work of separation less the cost of its two cuts, which is the potential's less what the bare slabs gain in DFT. Band edges are those of the unstrained bulk crystals in HSE06, plus any spin–orbit shift from r²SCAN in VASP, lined up by the atoms' potentials in each slab's middle, and followed to the interface along any field there.", "check_against_measurements": {"summary": "The barriers were compared with published measurements on 249 pairs, whatever face was measured and with a pair's two barriers related by its measured gap, and were 0.45 eV off for electrons and 0.53 for holes (root mean square), with the largest misses on wide gaps. Their differences between two substrates under one metal beat predicting none, though for electrons only narrowly without the gaps of over 5 eV, but those between two metals on one substrate didn't: they were 0.44 eV off against 0.38, though 70% of those measured at 0.2 eV or more had the right sign. The works were compared with those of 62 pairs, mostly from liquid drops on ceramics or glass and then raised by 28% (the median by which the solid metals' calculated surface energies exceed their liquids' measured surface tensions), and were 0.76 J/m² too high on average, most of all on nitrides, SiC and diamond, and their differences were worse than predicting none (1.04 against 0.54 J/m²). The dipole is unchecked. Where two metals' barriers were calculated to differ by 0.65 eV or more, the measured difference was typically a third of that, so a ranking of metals is the calculation's, and may not hold in real contacts. The 25 electron barriers that were calculated at 0.6 eV or less, with 1.5 eV or more for holes, were 0.5 eV too low on average. About a fifth of the library was added after this comparison: most of its magnets, ordered alloys and semimetals, every crystal of over 24 atoms, and those with Pr, Nd or a noble gas. Eleven electron barriers with those metals, seven of them Cr's, were then 0.77 eV off, or 0.43 without Cr on BN, which was 2.2 eV too low. Three more were stopped unfinished.", "properties": {"electron barrier": {"bar": "missed, with an error in a change of substrate of 0.63 eV, against a bar of 0.40 and 1.31 for predicting no change", "least_change_taken_as_resolved": "0.65 eV"}, "hole barrier": {"bar": "missed, with an error in a change of substrate of 0.80 eV, against a bar of 0.40 and 1.71 for predicting no change", "least_change_taken_as_resolved": "0.8 eV"}}, "failed": {"a barrier's change between two metals on one substrate": "an error of 0.44 eV, against a bar of 0.40 and 0.38 for predicting no change", "work of separation": "an error in a change of 1.04 J/m², against a bar of 0.45 and 0.54 for predicting no change"}}, "known_limit": "Against measurements of liquid metals on crystals with a gap, this method's works of separation did worse than predicting no change. They are those of ideal, clean faces, and can be many times the measured ones, above all on diamond, SiC and nitrides. Our DFT code often warns that a k-mesh, which is shifted off Γ, lacks the crystal's symmetry. For 107 bulk crystals with that warning, the HSE06 gaps were within 0.1 eV of VASP's. Its effect on the slabs is untested.", "warnings": ["Nothing tests how far the two crystals would react in time, or whether this interface could be grown. Other faces, endings or oxygen contents can give very different values."], "caution": "Some of these results are doubtful; see the notes after them.", "substrate": {"formula": "CdTe", "space_group": "F-43m", "lattice_lengths_A": [6.527, 6.527, 6.527], "face": "(110)", "cells_in_the_ending": 1, "outer_planes_before_relaxing": "CdTe, CdTe at 2.3 Å", "on_the_relaxed_bare_face": "each element's outermost atom lies at a depth of 0.0 Å for Te and 0.8 Å for Cd", "hse06_gap_eV": 1.29, "r2scan_rvv10_gap_without_spin_orbit_coupling_eV": 1.17, "spin_orbit_coupling_included": true, "bare_ionisation_energy_eV": 5.45, "bare_electron_affinity_eV": 4.16}, "film": {"formula": "Nb3Ge", "space_group": "Pm-3n", "lattice_lengths_A": [5.134, 5.134, 5.134], "face": "(110)", "cells_in_the_ending": 1, "outer_planes_before_relaxing": "Nb₂, Nb₂ at 0.9 Å, Nb₂ at 1.8 Å, Ge₂ at 2.7 Å", "on_the_relaxed_bare_face": "each element's outermost atom lies at a depth of 0.0 Å for Nb and 2.6 Å for Ge", "note": "The lattice lengths are the unstrained crystal's, and the bare levels the strained film's.", "bare_work_function_eV": 3.59}, "fit": "3 cells of Nb₃Ge(110) on 4 of CdTe(110), with [1-11] along [1-10], in 120.5 Å² and 176 atoms; the film is strained by +3.8% and +3.8% in the plane and −2.8% along its normal", "values": {"electron_barrier_eV": 0.03, "hole_barrier_eV": 1.26, "work_of_separation_J_per_m2": 2.25, "shortest_distance_across_A": 2.75, "interface_dipole_eV": -0.6}, "standard_errors": {"electron_barrier_eV": 0.2, "hole_barrier_eV": 0.2, "interface_dipole_eV": 0.2}, "definitions": {"electron_barrier_eV": "The substrate's conduction edge less the Fermi level.", "hole_barrier_eV": "The Fermi level less the substrate's valence edge.", "work_of_separation_J_per_m2": "The energy to part the interface into two relaxed slabs, with the film still strained.", "shortest_distance_across_A": "The shortest distance between an atom of the substrate and one of the film.", "interface_dipole_eV": "How far joining raises the film's levels against the substrate's, from where a common vacuum level puts them.", "standard_errors": "Rough allowances for tied endings, a field in a slab, charge in r²SCAN's bands or a semimetal's gap on the k-mesh. They aren't statistical, and leave out the method's own error."}, "search": ["the learned potential PET-MAD, with D3's dispersion, relaxed 32 placings of 3 pairs of endings, and has a work of separation of 2.33 J/m² for this one", "CdTe ends, before relaxing and in one cell of its face, in CdTe, CdTe at 2.3 Å", "Nb₃Ge ends, before relaxing and in one cell of its face, in Nb₂, Nb₂ at 0.9 Å, Nb₂ at 1.8 Å, Ge₂ at 2.7 Å"], "other_endings": ["in the same DFT with Nb₃Ge ending in Ge, Nb₂ at 0.9 Å, Nb₂ at 1.8 Å, Nb₂ at 2.7 Å (the cut goes through a plane of Ge₂, and leaves it partly filled, with Ge), which ranks 0.61 J/m² behind: electron barrier 0.23 eV, hole barrier 1.06 eV, dipole +0.04 eV and work of separation 1.65 J/m², with a bare work function of 4.43 eV for Nb₃Ge and Nb–Te nearest across (its joined cell's furthest atom, of Te, moved 2.66 Å; less sure, for charge in r²SCAN's own bands, a rearranged joined cell and the start of a reaction or of mixing)", "in the same DFT with Nb₃Ge ending in Ge₂, Nb₂ at 0.9 Å, Nb₂ at 1.8 Å, Nb₂ at 2.7 Å, which ranks 1.39 J/m² behind: electron barrier −0.14 eV, hole barrier 1.43 eV, dipole +0.78 eV and work of separation 0.86 J/m², with a bare work function of 4.80 eV for Nb₃Ge and Ge–Cd nearest across (its joined cell's furthest atom, of Cd, moved 1.39 Å; less sure, for charge in r²SCAN's own bands, a negative barrier, a rearranged joined cell and the start of a reaction or of mixing)"], "bonding": "shortest distance across 2.75 Å (Nb–Te, the film's atom first); contacts within 1.17 times their covalent radii and 0.7 Å of both atoms' shortest: Nb–Te 15.8 per nm² at 2.75–3.38 Å, Nb–Cd 20.7 per nm² at 2.81–3.37 Å", "structure": {"cell_A": [[9.23, 0.0, 0.0], [0.0, 13.054, 0.0], [0.0, 0.0, 50.4]], "symbols": "Cd Te Cd Te Cd Te Cd Te Cd Te Cd Te Cd Te Cd Te Cd Te Cd Te Cd Te Cd Te Cd Te Cd Te Cd Te Cd Te Cd Te Cd Te Cd Te Cd Te Cd Te Cd Te Cd Te Cd Te Cd Te Cd Te Cd Te Cd Te Cd Te Cd Te Cd Te Cd Te Cd Te Cd Te Cd Te Cd Te Cd Te Cd Te Cd Te Cd Te Ge Ge Nb Nb Nb Nb Nb Nb Ge Ge Nb Nb Nb Nb Nb Nb Ge Ge Nb Nb Nb Nb Nb Nb Ge Ge Nb Nb Nb Nb Nb Nb Ge Ge Nb Nb Nb Nb Nb Nb Ge Ge Nb Nb Nb Nb Nb Nb Ge Ge Nb Nb Nb Nb Nb Nb Ge Ge Nb Nb Nb Nb Nb Nb Ge Ge Nb Nb Nb Nb Nb Nb Ge Ge Nb Nb Nb Nb Nb Nb Ge Ge Nb Nb Nb Nb Nb Nb Ge Ge Nb Nb Nb Nb Nb Nb", "substrate_atoms": 80, "positions_from_the_learned_potential_A": [[2.3, 3.73, 8.47], [9.23, 5.04, 7.66], [9.23, 12.99, 10.08], [2.3, 1.58, 10.21], [2.31, 3.26, 12.47], [0.0, 4.9, 12.47], [0.0, 6.53, 14.78], [2.31, 1.63, 14.78], [2.31, 3.26, 17.09], [0.0, 4.9, 17.09], [0.0, 0.0, 19.4], [2.31, 1.63, 19.4], [2.31, 3.26, 21.7], [0.0, 4.9, 21.7], [0.0, 0.0, 24.01], [2.31, 1.63, 24.01], [2.26, 3.45, 26.16], [0.18, 5.33, 26.57], [0.54, 12.26, 28.81], [3.15, 0.95, 28.06], [2.3, 10.26, 8.47], [9.23, 11.57, 7.66], [9.23, 6.46, 10.08], [2.3, 8.11, 10.21], [2.31, 9.79, 12.47], [0.0, 11.42, 12.47], [0.0, 13.05, 14.78], [2.31, 8.16, 14.78], [2.31, 9.79, 17.09], [0.0, 11.42, 17.09], [0.0, 6.53, 19.4], [2.31, 8.16, 19.4], [2.31, 9.79, 21.7], [0.0, 11.42, 21.7], [0.0, 6.53, 24.01], [2.31, 8.16, 24.01], [2.52, 9.68, 26.3], [0.19, 11.21, 26.23], [7.99, 3.99, 28.85], [2.0, 8.12, 28.8], [6.92, 3.73, 8.47], [4.61, 5.04, 7.66], [4.61, 12.99, 10.08], [6.92, 1.58, 10.21], [6.92, 3.26, 12.47], [4.62, 4.9, 12.47], [4.62, 6.53, 14.78], [6.92, 1.63, 14.78], [6.92, 3.26, 17.09], [4.62, 4.9, 17.09], [4.62, 0.0, 19.4], [6.92, 1.63, 19.4], [6.92, 3.26, 21.7], [4.62, 4.9, 21.7], [4.62, 0.0, 24.01], [6.92, 1.63, 24.01], [6.98, 3.64, 26.04], [4.68, 5.2, 26.56], [5.37, 12.33, 28.78], [8.61, 1.56, 27.43], [6.92, 10.26, 8.47], [4.61, 11.57, 7.66], [4.61, 6.46, 10.08], [6.92, 8.11, 10.21], [6.92, 9.79, 12.47], [4.62, 11.42, 12.47], [4.62, 13.05, 14.78], [6.92, 8.16, 14.78], [6.92, 9.79, 17.09], [4.62, 11.42, 17.09], [4.62, 6.53, 19.4], [6.92, 8.16, 19.4], [6.92, 9.79, 21.7], [4.62, 11.42, 21.7], [4.62, 6.53, 24.01], [6.92, 8.16, 24.01], [7.12, 9.67, 26.29], [4.82, 11.25, 26.24], [3.54, 3.81, 28.84], [6.71, 8.06, 28.79], [5.07, 12.54, 42.74], [0.55, 12.46, 42.73], [2.91, 10.79, 42.13], [8.86, 9.85, 42.13], [7.42, 12.5, 41.23], [8.96, 1.61, 41.23], [1.37, 11.87, 40.31], [1.16, 8.75, 40.31], [8.17, 10.32, 39.45], [6.67, 1.6, 39.45], [8.94, 13.05, 38.63], [5.9, 11.93, 38.63], [1.27, 10.31, 37.69], [2.81, 12.49, 37.69], [7.43, 1.06, 36.79], [7.41, 10.86, 36.79], [5.12, 12.48, 35.93], [0.5, 12.48, 35.93], [2.8, 10.86, 35.06], [8.97, 9.75, 35.07], [7.43, 12.48, 34.17], [8.98, 1.6, 34.17], [1.3, 11.95, 33.21], [1.27, 8.67, 33.25], [8.21, 10.3, 32.48], [6.65, 1.59, 32.49], [8.91, 0.03, 31.48], [5.99, 11.86, 31.48], [1.32, 10.25, 30.8], [2.85, 12.43, 30.73], [7.31, 1.25, 29.86], [7.54, 10.61, 29.87], [8.14, 3.84, 42.74], [3.63, 3.76, 42.73], [5.99, 2.09, 42.13], [2.7, 1.15, 42.13], [1.27, 3.79, 41.23], [2.81, 5.96, 41.23], [4.45, 3.17, 40.31], [4.24, 0.05, 40.31], [2.01, 1.62, 39.45], [0.52, 5.95, 39.45], [2.78, 4.34, 38.63], [8.98, 3.22, 38.63], [4.35, 1.61, 37.69], [5.89, 3.78, 37.69], [1.28, 5.41, 36.79], [1.26, 2.16, 36.79], [8.19, 3.78, 35.93], [3.58, 3.78, 35.93], [5.87, 2.16, 35.06], [2.82, 1.05, 35.07], [1.27, 3.78, 34.15], [2.8, 5.95, 34.16], [4.31, 3.23, 33.22], [4.34, 13.02, 33.2], [2.04, 1.62, 32.37], [0.51, 5.97, 32.42], [2.69, 4.38, 31.46], [8.99, 3.23, 31.53], [4.4, 1.59, 30.69], [5.83, 3.79, 30.85], [1.1, 5.57, 29.72], [1.2, 2.11, 29.72], [1.99, 8.19, 42.74], [6.71, 8.11, 42.73], [9.07, 6.44, 42.13], [5.78, 5.5, 42.13], [4.35, 8.14, 41.23], [5.89, 10.32, 41.23], [7.52, 7.52, 40.31], [7.31, 4.4, 40.31], [5.09, 5.97, 39.45], [3.59, 10.3, 39.45], [5.86, 8.7, 38.63], [2.83, 7.57, 38.63], [7.42, 5.96, 37.69], [8.97, 8.13, 37.69], [4.36, 9.76, 36.79], [4.33, 6.51, 36.79], [2.04, 8.13, 35.93], [6.66, 8.13, 35.93], [8.95, 6.51, 35.06], [5.89, 5.4, 35.07], [4.35, 8.13, 34.17], [5.89, 10.31, 34.17], [7.43, 7.58, 33.25], [7.4, 4.35, 33.25], [5.05, 6.0, 32.43], [3.62, 10.28, 32.44], [5.82, 8.74, 31.49], [2.89, 7.53, 31.47], [7.38, 6.01, 30.79], [8.97, 8.14, 30.71], [4.18, 9.76, 29.79], [4.54, 6.43, 29.7]], "relaxed_positions_A": [[2.3, 3.73, 8.47], [9.23, 5.04, 7.66], [9.23, 12.99, 10.08], [2.3, 1.58, 10.21], [2.31, 3.26, 12.47], [0.0, 4.9, 12.47], [0.0, 6.53, 14.78], [2.31, 1.63, 14.78], [2.31, 3.26, 17.09], [0.0, 4.9, 17.09], [0.0, 0.0, 19.4], [2.31, 1.63, 19.4], [2.31, 3.26, 21.7], [0.0, 4.9, 21.7], [0.0, 0.0, 24.01], [2.31, 1.63, 24.01], [1.9, 3.31, 26.53], [0.03, 5.47, 26.6], [0.59, 12.25, 28.83], [3.16, 0.83, 28.15], [2.3, 10.26, 8.47], [9.23, 11.57, 7.66], [9.23, 6.46, 10.08], [2.3, 8.11, 10.21], [2.31, 9.79, 12.47], [0.0, 11.42, 12.47], [0.0, 13.05, 14.78], [2.31, 8.16, 14.78], [2.31, 9.79, 17.09], [0.0, 11.42, 17.09], [0.0, 6.53, 19.4], [2.31, 8.16, 19.4], [2.31, 9.79, 21.7], [0.0, 11.42, 21.7], [0.0, 6.53, 24.01], [2.31, 8.16, 24.01], [2.52, 9.65, 26.37], [0.19, 11.19, 26.23], [7.92, 4.04, 28.82], [2.11, 8.04, 28.78], [6.92, 3.73, 8.47], [4.61, 5.04, 7.66], [4.61, 12.99, 10.08], [6.92, 1.58, 10.21], [6.92, 3.26, 12.47], [4.62, 4.9, 12.47], [4.62, 6.53, 14.78], [6.92, 1.63, 14.78], [6.92, 3.26, 17.09], [4.62, 4.9, 17.09], [4.62, 0.0, 19.4], [6.92, 1.63, 19.4], [6.92, 3.26, 21.7], [4.62, 4.9, 21.7], [4.62, 0.0, 24.01], [6.92, 1.63, 24.01], [6.94, 3.71, 25.99], [4.61, 5.18, 26.53], [5.49, 12.35, 28.76], [8.58, 1.59, 27.38], [6.92, 10.26, 8.47], [4.61, 11.57, 7.66], [4.61, 6.46, 10.08], [6.92, 8.11, 10.21], [6.92, 9.79, 12.47], [4.62, 11.42, 12.47], [4.62, 13.05, 14.78], [6.92, 8.16, 14.78], [6.92, 9.79, 17.09], [4.62, 11.42, 17.09], [4.62, 6.53, 19.4], [6.92, 8.16, 19.4], [6.92, 9.79, 21.7], [4.62, 11.42, 21.7], [4.62, 6.53, 24.01], [6.92, 8.16, 24.01], [7.14, 9.61, 26.37], [4.84, 11.21, 26.22], [3.66, 3.75, 28.83], [6.72, 8.02, 28.78], [5.11, 12.53, 42.71], [0.59, 12.45, 42.71], [2.95, 10.78, 42.11], [8.9, 9.84, 42.11], [7.46, 12.48, 41.2], [9.0, 1.6, 41.21], [1.41, 11.86, 40.28], [1.2, 8.74, 40.28], [8.21, 10.31, 39.42], [6.71, 1.58, 39.42], [8.98, 13.03, 38.6], [5.95, 11.91, 38.61], [1.31, 10.3, 37.67], [2.85, 12.47, 37.66], [7.47, 1.04, 36.76], [7.45, 10.85, 36.76], [5.16, 12.47, 35.9], [0.54, 12.47, 35.9], [2.84, 10.85, 35.04], [9.01, 9.74, 35.04], [7.47, 12.47, 34.17], [9.01, 1.58, 34.17], [1.31, 11.97, 33.19], [1.32, 8.63, 33.21], [8.24, 10.3, 32.47], [6.72, 1.55, 32.47], [8.91, -0.04, 31.48], [6.03, 11.85, 31.47], [1.37, 10.2, 30.83], [2.88, 12.39, 30.75], [7.41, 1.3, 29.85], [7.63, 10.55, 29.84], [8.18, 3.82, 42.71], [3.67, 3.75, 42.71], [6.03, 2.08, 42.11], [2.74, 1.13, 42.11], [1.31, 3.78, 41.2], [2.85, 5.95, 41.21], [4.49, 3.16, 40.28], [4.28, 0.03, 40.28], [2.06, 1.61, 39.42], [0.56, 5.93, 39.42], [2.82, 4.33, 38.6], [9.02, 3.21, 38.61], [4.39, 1.6, 37.67], [5.93, 3.77, 37.66], [1.32, 5.39, 36.76], [1.3, 2.14, 36.76], [8.23, 3.77, 35.9], [3.62, 3.77, 35.9], [5.91, 2.14, 35.04], [2.86, 1.04, 35.04], [1.3, 3.76, 34.15], [2.84, 5.93, 34.15], [4.31, 3.21, 33.2], [4.38, 12.99, 33.17], [2.03, 1.63, 32.33], [0.59, 5.94, 32.4], [2.79, 4.39, 31.45], [9.03, 3.23, 31.47], [4.44, 1.56, 30.73], [5.89, 3.74, 30.91], [1.14, 5.46, 29.69], [1.24, 2.17, 29.63], [2.03, 8.18, 42.71], [6.75, 8.1, 42.71], [9.11, 6.43, 42.11], [5.82, 5.48, 42.11], [4.39, 8.13, 41.2], [5.93, 10.3, 41.21], [7.56, 7.51, 40.28], [7.35, 4.39, 40.28], [5.13, 5.96, 39.42], [3.63, 10.29, 39.42], [5.9, 8.68, 38.6], [2.87, 7.56, 38.61], [7.46, 5.95, 37.67], [9.01, 8.12, 37.66], [4.4, 9.75, 36.76], [4.38, 6.49, 36.76], [2.08, 8.12, 35.9], [6.7, 8.12, 35.9], [8.99, 6.49, 35.04], [5.93, 5.39, 35.04], [4.38, 8.11, 34.16], [5.93, 10.29, 34.17], [7.47, 7.6, 33.22], [7.48, 4.32, 33.23], [5.1, 6.0, 32.44], [3.69, 10.25, 32.44], [5.89, 8.75, 31.48], [2.96, 7.54, 31.48], [7.44, 6.02, 30.84], [9.04, 8.13, 30.67], [4.22, 9.79, 29.79], [4.62, 6.36, 29.7]], "largest_force_eV_per_A": 0.048}, "notes_on_the_results": {"warnings": ["The Fermi level has reached r²SCAN's own conduction band, whose carriers hold it back, so the barriers are less sure. The edges are read just behind the relaxed atoms.", "The joined cell has rearranged, moving an atom of Cd in CdTe by 2.9 Å, and another search could end elsewhere.", "The crystals have begun to react or mix, and the values include that. These atoms have lost at least half of their shortest bonds to their own crystal, and are bonded to the other: 2 Te of CdTe (from Cd to Nb)."]}, "run_times": ["structure search with the learned potential PET-MAD and D3 (176 atoms): 482 s on 16 vCPUs (AMD EPYC).", "r²SCAN+rVV10 potentials and edges of a bulk crystal in our DFT code (2 atoms): 4 s on 16 vCPUs (AMD EPYC).", "HSE06 band edges of a bulk crystal in our DFT code (2 atoms): 9 s on 16 vCPUs (AMD EPYC).", "r²SCAN+rVV10 relaxation of a slab in our DFT code, 7 runs (80 to 176 atoms): 85 to 2,039 s each on 16 vCPUs (AMD EPYC, Intel Xeon).", "r²SCAN+rVV10 single point of a slab in our DFT code, 3 runs (176 atoms): 407 to 800 s each on 60 vCPUs (AMD EPYC, Intel Xeon).", "r²SCAN+rVV10 single point of a slab in our DFT code, 4 runs (80 to 96 atoms): 160 to 216 s each on 16 vCPUs (AMD EPYC, Intel Xeon)."]}